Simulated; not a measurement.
{"series": "Adsorption of NEt3 on Si(100)", "what_changes": "how the surface is ended", "about": "These values are gathered from the members' own records, and the series may have further members that aren't given here. A pair of members is compared in the methods that have both. The methods disagree on it if two put it in opposite orders, each by more than any stated margin, and it's otherwise too close to tell if one is within that margin. Signs are counted likewise. A percentage is null where the mean size is within the margin. Agreement between methods doesn't show that they're right.", "quantities": [{"quantity": "adsorption energy, in eV", "methods_and_checks": ["Plane-wave PAW DFT, with one adsorbate in a periodic slab's cell. A learned potential proposed the poses, r²SCAN+rVV10 relaxed the best, and the other functionals took its lowest structure, which they relaxed again on metals and left as it was elsewhere, so another form may be lower in them. Each value is for the lowest structure found in which the adsorbate stays whole, counted from the clean slab and the free adsorbate, and is negative for binding. A member that reacted in every start, or in effect in its lowest structure, is missing. Reactions weren't searched for and no barrier was calculated, so a member with no remark on a lower product may be only metastable too. Members can also differ in their cell, as each one's coverage shows, and unlike surfaces in their slab's thickness and in how fully they're ended."], "members": [{"member": "Si(100)-(2×1), with one Cl on each dimer atom", "note": "0.8 per nm²; no bond to the surface; its class is unchecked against measurements", "r²SCAN+rVV10": -0.43, "rev-vdW-DF2": -0.4, "RPBE-D3": -0.39, "HSE06-D3": -0.43, "ωB97M-V": -0.47}, {"member": "Si(100)-(2×1), with one H on each dimer atom", "note": "0.8 per nm²; no bond to the surface; its class is unchecked against measurements", "r²SCAN+rVV10": -0.38, "rev-vdW-DF2": -0.4, "RPBE-D3": -0.38, "HSE06-D3": -0.48, "ωB97M-V": -0.48}, {"member": "Si(100)-(2×1), with one OH and one H on each dimer, and every OH on the same side of the row", "note": "0.8 per nm²; hydrogen-bonded; counted from a metastable form of the clean slab; its class is unchecked against measurements", "r²SCAN+rVV10": -0.89, "rev-vdW-DF2": -0.87, "RPBE-D3": -0.86, "HSE06-D3": -0.89, "ωB97M-V": -0.84}], "agreement": {"margin": 0.05, "all methods": {"on_each_member's_sign": {"agree": 3, "disagree": 0}, "on_each_pair's_order": {"agree": 2, "disagree": 0, "too_close_to_tell": 1}}, "rev-vdW-DF2 against r²SCAN+rVV10": {"on_each_member's_sign": {"agree": 3, "disagree": 0}, "on_each_pair's_order": {"agree": 2, "disagree": 0, "too_close_to_tell": 1}, "mean_difference": 0.01, "mean_absolute_difference_as_percent_of_the_mean_size": 4.1, "mean_absolute_difference_in_changes_between_members_as_percent_of_their_mean_size": 9.8}, "RPBE-D3 against r²SCAN+rVV10": {"on_each_member's_sign": {"agree": 3, "disagree": 0}, "on_each_pair's_order": {"agree": 2, "disagree": 0, "too_close_to_tell": 1}, "mean_difference": 0.0233, "mean_absolute_difference_as_percent_of_the_mean_size": 4.1, "mean_absolute_difference_in_changes_between_members_as_percent_of_their_mean_size": 7.8}, "HSE06-D3 against r²SCAN+rVV10": {"on_each_member's_sign": {"agree": 3, "disagree": 0}, "on_each_pair's_order": {"agree": 2, "disagree": 0, "too_close_to_tell": 1}, "mean_difference": -0.0333, "mean_absolute_difference_as_percent_of_the_mean_size": 5.9, "mean_absolute_difference_in_changes_between_members_as_percent_of_their_mean_size": 19.6}, "ωB97M-V against r²SCAN+rVV10": {"on_each_member's_sign": {"agree": 3, "disagree": 0}, "on_each_pair's_order": {"agree": 2, "disagree": 0, "too_close_to_tell": 1}, "mean_difference": -0.03, "mean_absolute_difference_as_percent_of_the_mean_size": 11.2, "mean_absolute_difference_in_changes_between_members_as_percent_of_their_mean_size": 29.4}}}]}